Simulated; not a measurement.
{"formula": "AgPS2", "space_group": "C2/c", "property": "effective masses", "method": {"name": "r²SCAN without spin–orbit coupling or phonons, as the bare bands' conductivity masses, averaged over each edge's carriers at 300 K", "program": "The DFT code and BoltzTraP2 26.3.1", "known_error": "In our tests against HSE06 with spin–orbit coupling, r²SCAN's mean masses were 8% off for the electrons of 12 semiconductors and 13% off for the holes of nine, which were mostly too light."}, "notes": ["A carrier's mass is the harmonic mean over directions.", "The distance to the next band is the least at one k-point, among the states within 0.1 eV of the edge.", "Coordinates of k are in the reciprocal axes of the conventional cell.", "The remaining notes are on the crystal's structure and ground state.", "r²SCAN puts Cu's and Ag's filled d levels too high, so such a compound's gap is typically 0.6 to 1.1 eV too narrow, and can close."], "structure": {"cell": {"a": 12.59, "b": 4.573, "c": 12.398, "beta": 90.08}, "sites": [["Ag", "4a", 0, 0, 0], ["Ag", "4e", 0, 0.3546, 0.25], ["P", "8f", 0.2238, 0.1403, 0.854], ["S", "8f", 0.0925, 0.3817, 0.9053], ["S", "8f", 0.1649, 0.0282, 0.1996]], "relaxed_in": "r²SCAN", "starting_structure": "a guess, made by putting other elements into another crystal's structure, and relaxing or resizing it with learned potentials"}, "values": {"electron_mass_mₑ": 1.1, "electron_masses_by_direction_mₑ": {"at 13° from [101]": 0.49, "along b": 3.4, "at 12° from [10−1]": 3.6}, "electron_density_of_states_mass_mₑ": 2.6, "effective_density_of_conduction_states_at_300_K_per_cm3": 1.1e+20, "conduction_bottom_at": "near k = (1, 0.09, 0)", "distance_to_the_next_conduction_band_eV": 0.11, "hole_mass_mₑ": 1.2, "hole_masses_by_direction_mₑ": {"along b": 0.91, "at 21° from [101]": 1.1, "at 22° from [10−1]": 2.1}, "hole_density_of_states_mass_mₑ": 1.2, "effective_density_of_valence_states_at_300_K_per_cm3": 3.2e+19, "valence_top_at": "Γ", "distance_to_the_next_valence_band_eV": 0.13}, "ground_state": {"method": "r²SCAN", "program": "dft", "energy_above_hull_meV_per_atom": 80, "magnetic_order": "none"}, "notes_on_the_results": {"notes": ["The remaining notes are on the crystal's structure and ground state.", "Another structure of this formula, one built by analogy with a form of AgAsS₂, in space group R-3, lies 12 meV per atom below the crystal."]}, "run_times": {"this_property": ["r²SCAN single point with band energies, 6 runs (16 atoms, 24 k-points): from 8 s (bands at 50 k-points) to 22 s (bands at 320 k-points) on 16 vCPUs (AMD EPYC), summing to 1.7 min.", "r²SCAN single point with band energies (16 atoms, 24 k-points, bands at 1 k-point): 8 s on 4 vCPUs (AMD EPYC).", "BoltzTraP2, band interpolation and Boltzmann transport (16 atoms, 7 bands, 678 irreducible k-points): 22 s on 4 vCPUs (Intel Xeon).", "Together these used 29 vCPU-minutes."]}}